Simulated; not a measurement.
{"material": "I4₁/amd Sn(100) on R-3 CaPdF₆(01-12)", "family": "metals on semiconductors and insulators", "design": {"substrate": "CaPdF6", "film": "Sn", "fit": 1}, "method": "One abrupt interface between two stoichiometric slabs in vacuum, at 0 K, with the film strained to the substrate. Indices are on the axes of each space group's standard setting. Each crystal was relaxed beforehand in r²SCAN+rVV10 in VASP. The learned potential PET-MAD ranked its faces and endings, and with D3 chose the arrangement, and but for magnetic metals and some other magnets set the film's thinning and inner displacements and each slab's far face, which DFT holds as they are. r²SCAN+rVV10 in our DFT code (PAW, 480 eV, dipole correction) relaxed up to 6 Å on each side of the interface, and the same atoms of each slab alone, for up to three pairs of endings. The values are those of the pair with the highest work of separation less the cost of its two cuts, which is the potential's less what the bare slabs gain in DFT. Band edges are those of the unstrained bulk crystals in HSE06, plus any spin–orbit shift from r²SCAN in VASP, lined up by the atoms' potentials in each slab's middle, and followed to the interface along any field there.", "check_against_measurements": {"summary": "The barriers were compared with published measurements on 249 pairs, whatever face was measured and with a pair's two barriers related by its measured gap, and were 0.45 eV off for electrons and 0.53 for holes (root mean square), with the largest misses on wide gaps. Their differences between two substrates under one metal beat predicting none, though for electrons only narrowly without the gaps of over 5 eV, but those between two metals on one substrate didn't: they were 0.44 eV off against 0.38, though 70% of those measured at 0.2 eV or more had the right sign. The works were compared with those of 62 pairs, mostly from liquid drops on ceramics or glass and then raised by 28% (the median by which the solid metals' calculated surface energies exceed their liquids' measured surface tensions), and were 0.76 J/m² too high on average, most of all on nitrides, SiC and diamond, and their differences were worse than predicting none (1.04 against 0.54 J/m²). The dipole is unchecked. Where two metals' barriers were calculated to differ by 0.65 eV or more, the measured difference was typically a third of that, so a ranking of metals is the calculation's, and may not hold in real contacts. The 25 electron barriers that were calculated at 0.6 eV or less, with 1.5 eV or more for holes, were 0.5 eV too low on average. About a fifth of the library was added after this comparison: most of its magnets, ordered alloys and semimetals, every crystal of over 24 atoms, and those with Pr, Nd or a noble gas. Eleven electron barriers with those metals, seven of them Cr's, were then 0.77 eV off, or 0.43 without Cr on BN, which was 2.2 eV too low. Three more were stopped unfinished.", "properties": {"electron barrier": {"bar": "missed, with an error in a change of substrate of 0.63 eV, against a bar of 0.40 and 1.31 for predicting no change", "least_change_taken_as_resolved": "0.65 eV"}, "hole barrier": {"bar": "missed, with an error in a change of substrate of 0.80 eV, against a bar of 0.40 and 1.71 for predicting no change", "least_change_taken_as_resolved": "0.8 eV"}}, "failed": {"a barrier's change between two metals on one substrate": "an error of 0.44 eV, against a bar of 0.40 and 0.38 for predicting no change", "work of separation": "an error in a change of 1.04 J/m², against a bar of 0.45 and 0.54 for predicting no change"}}, "known_limit": "Against measurements of liquid metals on crystals with a gap, this method's works of separation did worse than predicting no change. They are those of ideal, clean faces, and can be many times the measured ones, above all on diamond, SiC and nitrides. Our DFT code often warns that a k-mesh, which is shifted off Γ, lacks the crystal's symmetry. For 107 bulk crystals with that warning, the HSE06 gaps were within 0.1 eV of VASP's. Its effect on the slabs is untested.", "warnings": ["Nothing tests how far the two crystals would react in time, or whether this interface could be grown. Other faces, endings or oxygen contents can give very different values."], "caution": "Some of these results are doubtful; see the notes after them.", "substrate": {"formula": "CaPdF6", "space_group": "R-3", "lattice_lengths_A": [5.058, 5.058, 14.7], "face": "(01-12)", "cells_in_the_ending": 1, "outer_planes_before_relaxing": "F, F₂ at 1.0 Å, CaPd at 1.7 Å, F₂ at 2.3 Å", "on_the_relaxed_bare_face": "each element's outermost atom lies at a depth of 0.0 Å for F, 1.6 Å for Pd and 1.7 Å for Ca", "hse06_gap_eV": 4.43, "r2scan_rvv10_gap_without_spin_orbit_coupling_eV": 2.65, "spin_orbit_coupling_included": true, "bare_ionisation_energy_eV": 10.47, "bare_electron_affinity_eV": 6.03}, "film": {"formula": "Sn", "space_group": "I4_1/amd", "lattice_lengths_A": [5.836, 5.836, 3.185], "face": "(100)", "cells_in_the_ending": 1, "outer_planes_before_relaxing": "Sn₂, Sn₂ at 2.9 Å", "note": "The lattice lengths are the unstrained crystal's, and the bare levels the strained film's.", "bare_work_function_eV": 4.01}, "fit": "5 cells of Sn(100) on 3 of CaPdF₆(01-12), with [010] along [01-1-1], in 86.6 Å² and 160 atoms; the film is strained by −2.3% and −4.7% in the plane and +2.3% along its normal", "values": {"electron_barrier_eV": 0.96, "hole_barrier_eV": 3.48, "work_of_separation_J_per_m2": 2.53, "shortest_distance_across_A": 1.98, "interface_dipole_eV": -2.97}, "standard_errors": {}, "definitions": {"electron_barrier_eV": "The substrate's conduction edge less the Fermi level.", "hole_barrier_eV": "The Fermi level less the substrate's valence edge.", "work_of_separation_J_per_m2": "The energy to part the interface into two relaxed slabs, with the film still strained.", "shortest_distance_across_A": "The shortest distance between an atom of the substrate and one of the film.", "interface_dipole_eV": "How far joining raises the film's levels against the substrate's, from where a common vacuum level puts them."}, "search": ["the learned potential PET-MAD, with D3's dispersion, relaxed 32 placings, and has a work of separation of 2.55 J/m² for this one", "CaPdF₆ ends, before relaxing and in one cell of its face, in F, F₂ at 1.0 Å, CaPd at 1.7 Å, F₂ at 2.3 Å", "Sn ends, before relaxing and in one cell of its face, in Sn₂, Sn₂ at 2.9 Å"], "other_endings": [], "bonding": "shortest distance across 1.98 Å (Sn–F, the film's atom first); contacts within 1.17 times their covalent radii and 0.7 Å of both atoms' shortest: Sn–F 17.3 per nm² at 1.98–2.29 Å, Sn–Pd 1.2 per nm² at 2.50 Å", "structure": {"cell_A": [[0.0, 5.704, 0.0], [-15.174, 0.0, 0.0], [0.0, 0.0, 43.2]], "symbols": "F F F Ca Pd F F F F F F Ca Pd F F F F F F Ca Pd F F F F F F Ca Pd F F F F F F Ca Pd F F F F F F Ca Pd F F F F F F Ca Pd F F F F F F Ca Pd F F F F F F Ca Pd F F F F F F Ca Pd F F F F F F Ca Pd F F F F F F Ca Pd F F F F F F Ca Pd F F F F F F Ca Pd F F F F F F Ca Pd F F F Sn Sn Sn Sn Sn Sn Sn Sn Sn Sn Sn Sn Sn Sn Sn Sn Sn Sn Sn Sn Sn Sn Sn Sn Sn Sn Sn Sn Sn Sn Sn Sn Sn Sn Sn Sn Sn Sn Sn Sn", "substrate_atoms": 120, "positions_from_the_learned_potential_A": [[-6.68, 5.68, 6.87], [-9.08, 0.58, 7.89], [-8.26, 3.66, 7.87], [-10.02, 2.44, 8.64], [-7.54, 5.33, 8.51], [-6.84, 1.29, 9.15], [-6.0, 4.36, 9.12], [-8.38, 4.96, 10.22], [-9.23, 2.14, 10.66], [-6.59, 2.76, 11.66], [-5.75, 0.16, 11.71], [-7.59, 4.68, 12.33], [-10.12, 1.83, 12.33], [-9.43, 3.51, 12.94], [-8.57, 0.91, 12.99], [-5.91, 1.52, 14.02], [-6.73, 4.38, 14.41], [-9.13, 4.99, 15.44], [-8.28, 2.39, 15.48], [-10.12, 1.22, 16.1], [-7.59, 4.07, 16.1], [-6.9, 0.04, 16.71], [-6.04, 3.15, 16.76], [-8.44, 3.76, 17.78], [-9.26, 0.92, 18.17], [-6.6, 1.53, 19.2], [-5.75, 4.64, 19.25], [-7.54, 3.43, 19.67], [-10.12, 0.63, 19.86], [-9.44, 2.39, 20.53], [-8.66, 5.22, 20.57], [-5.93, 0.2, 21.65], [-6.7, 3.03, 21.79], [-8.92, 2.3, 23.24], [-8.17, 5.31, 23.23], [-9.86, 4.12, 22.41], [-7.43, 1.28, 22.51], [-5.91, 2.95, 24.55], [-5.53, 5.57, 24.21], [-7.09, 1.09, 26.09], [-1.62, 5.68, 6.87], [-4.02, 0.58, 7.89], [-3.2, 3.66, 7.87], [-4.96, 2.44, 8.64], [-2.48, 5.33, 8.51], [-1.78, 1.29, 9.15], [-0.94, 4.36, 9.12], [-3.33, 4.96, 10.22], [-4.17, 2.14, 10.66], [-1.53, 2.76, 11.66], [-0.69, 0.16, 11.71], [-2.53, 4.68, 12.33], [-5.06, 1.83, 12.33], [-4.37, 3.51, 12.94], [-3.51, 0.91, 12.99], [-0.86, 1.52, 14.02], [-1.67, 4.38, 14.41], [-4.07, 4.99, 15.44], [-3.22, 2.39, 15.48], [-5.06, 1.22, 16.1], [-2.53, 4.07, 16.1], [-1.84, 0.04, 16.71], [-0.99, 3.15, 16.76], [-3.38, 3.76, 17.78], [-4.2, 0.92, 18.17], [-1.54, 1.53, 19.2], [-0.69, 4.64, 19.25], [-2.49, 3.44, 19.71], [-5.06, 0.6, 19.87], [-4.36, 2.29, 20.57], [-3.63, 5.19, 20.7], [-0.8, 0.17, 21.67], [-2.0, 2.84, 21.8], [-3.81, 2.05, 23.62], [-2.94, 5.12, 23.49], [-4.75, 4.0, 22.71], [-2.35, 1.09, 22.62], [-0.14, 3.67, 23.6], [-14.69, 0.99, 24.03], [-1.6, 1.45, 25.52], [-11.74, 5.68, 6.87], [-14.14, 0.58, 7.89], [-13.32, 3.66, 7.87], [-15.08, 2.44, 8.64], [-12.6, 5.33, 8.51], [-11.89, 1.29, 9.15], [-11.06, 4.36, 9.12], [-13.44, 4.96, 10.22], [-14.29, 2.14, 10.66], [-11.65, 2.76, 11.66], [-10.81, 0.16, 11.71], [-12.65, 4.68, 12.33], [0.0, 1.83, 12.33], [-14.49, 3.51, 12.94], [-13.63, 0.91, 12.99], [-10.97, 1.52, 14.02], [-11.79, 4.38, 14.41], [-14.19, 4.99, 15.44], [-13.33, 2.39, 15.48], [0.0, 1.22, 16.1], [-12.65, 4.07, 16.1], [-11.96, 0.04, 16.71], [-11.1, 3.15, 16.76], [-13.5, 3.76, 17.78], [-14.32, 0.92, 18.17], [-11.66, 1.53, 19.2], [-10.8, 4.64, 19.25], [-12.65, 3.43, 19.73], [-0.0, 0.6, 19.87], [-14.43, 2.26, 20.56], [-13.64, 5.33, 20.62], [-10.95, 0.34, 21.62], [-12.05, 3.6, 22.0], [-13.01, 3.11, 24.6], [-12.2, 0.09, 24.4], [-13.65, 4.97, 22.89], [-11.32, 1.87, 24.68], [-10.33, 3.7, 24.8], [-9.7, 0.66, 25.05], [-13.79, 1.43, 26.63], [-3.18, 3.86, 36.33], [-1.26, 1.01, 36.32], [-1.69, 1.0, 33.34], [-2.76, 3.85, 33.34], [-3.19, 3.81, 30.32], [-1.17, 0.96, 30.4], [-2.32, 0.88, 27.49], [-3.37, 3.78, 27.39], [-6.21, 3.86, 36.33], [-4.29, 1.01, 36.32], [-4.72, 1.0, 33.34], [-5.8, 3.85, 33.34], [-6.22, 3.45, 30.46], [-4.25, 0.92, 30.44], [-4.97, 1.37, 25.4], [-6.33, 4.35, 27.58], [-9.25, 3.86, 36.33], [-7.33, 1.01, 36.32], [-7.76, 1.0, 33.34], [-8.83, 3.85, 33.34], [-9.23, 3.83, 30.4], [-7.2, 0.6, 29.91], [-8.31, 2.05, 27.56], [-9.47, 4.83, 26.41], [-12.28, 3.86, 36.33], [-10.36, 1.01, 36.32], [-10.79, 1.0, 33.34], [-11.87, 3.85, 33.34], [-12.27, 3.92, 30.36], [-10.28, 0.98, 30.39], [-11.6, 1.66, 27.42], [-12.35, 4.51, 27.43], [-0.14, 3.86, 36.33], [-13.4, 1.01, 36.32], [-13.83, 1.0, 33.34], [-14.9, 3.85, 33.34], [-0.16, 3.77, 30.22], [-13.34, 1.05, 30.37], [-14.96, 2.54, 25.22], [-0.09, 4.5, 27.33]], "relaxed_positions_A": [[-6.68, 5.68, 6.87], [-9.08, 0.58, 7.89], [-8.26, 3.66, 7.87], [-10.02, 2.44, 8.64], [-7.54, 5.33, 8.51], [-6.84, 1.29, 9.15], [-6.0, 4.36, 9.12], [-8.38, 4.96, 10.22], [-9.23, 2.14, 10.66], [-6.59, 2.76, 11.66], [-5.75, 0.16, 11.71], [-7.59, 4.68, 12.33], [-10.12, 1.83, 12.33], [-9.43, 3.51, 12.94], [-8.57, 0.91, 12.99], [-5.91, 1.52, 14.02], [-6.73, 4.38, 14.41], [-9.13, 4.99, 15.44], [-8.28, 2.39, 15.48], [-10.12, 1.22, 16.1], [-7.59, 4.07, 16.1], [-6.9, 0.04, 16.71], [-6.04, 3.15, 16.76], [-8.44, 3.76, 17.78], [-9.26, 0.92, 18.17], [-6.6, 1.53, 19.2], [-5.75, 4.64, 19.25], [-7.54, 3.42, 19.73], [-10.09, 0.65, 19.88], [-9.42, 2.44, 20.54], [-8.64, 5.21, 20.69], [-5.95, 0.24, 21.88], [-6.74, 3.05, 21.88], [-9.06, 2.29, 23.22], [-8.18, 5.39, 23.4], [-9.91, 4.29, 22.62], [-7.46, 1.32, 22.61], [-5.76, 2.95, 24.79], [-5.57, 5.67, 24.51], [-6.16, 1.29, 26.91], [-1.62, 5.68, 6.87], [-4.02, 0.58, 7.89], [-3.2, 3.66, 7.87], [-4.96, 2.44, 8.64], [-2.48, 5.33, 8.51], [-1.78, 1.29, 9.15], [-0.94, 4.36, 9.12], [-3.33, 4.96, 10.22], [-4.17, 2.14, 10.66], [-1.53, 2.76, 11.66], [-0.69, 0.16, 11.71], [-2.53, 4.68, 12.33], [-5.06, 1.83, 12.33], [-4.37, 3.51, 12.94], [-3.51, 0.91, 12.99], [-0.86, 1.52, 14.02], [-1.67, 4.38, 14.41], [-4.07, 4.99, 15.44], [-3.22, 2.39, 15.48], [-5.06, 1.22, 16.1], [-2.53, 4.07, 16.1], [-1.84, 0.04, 16.71], [-0.99, 3.15, 16.76], [-3.38, 3.76, 17.78], [-4.2, 0.92, 18.17], [-1.54, 1.53, 19.2], [-0.69, 4.64, 19.25], [-2.52, 3.43, 19.78], [-5.05, 0.56, 19.95], [-4.33, 2.24, 20.63], [-3.71, 5.02, 20.9], [-0.85, 0.13, 21.69], [-1.81, 2.74, 21.78], [-3.86, 2.1, 23.43], [-3.02, 5.18, 23.58], [-4.91, 4.14, 22.86], [-2.34, 1.08, 22.59], [-0.03, 4.09, 23.42], [-14.27, 1.49, 23.66], [-1.37, 1.5, 25.2], [-11.74, 5.68, 6.87], [-14.14, 0.58, 7.89], [-13.32, 3.66, 7.87], [-15.08, 2.44, 8.64], [-12.6, 5.33, 8.51], [-11.89, 1.29, 9.15], [-11.06, 4.36, 9.12], [-13.44, 4.96, 10.22], [-14.29, 2.14, 10.66], [-11.65, 2.76, 11.66], [-10.81, 0.16, 11.71], [-12.65, 4.68, 12.33], [0.0, 1.83, 12.33], [-14.49, 3.51, 12.94], [-13.63, 0.91, 12.99], [-10.97, 1.52, 14.02], [-11.79, 4.38, 14.41], [-14.19, 4.99, 15.44], [-13.33, 2.39, 15.48], [0.0, 1.22, 16.1], [-12.65, 4.07, 16.1], [-11.96, 0.04, 16.71], [-11.1, 3.15, 16.76], [-13.5, 3.76, 17.78], [-14.32, 0.92, 18.17], [-11.66, 1.53, 19.2], [-10.8, 4.64, 19.25], [-12.62, 3.42, 19.81], [-0.0, 0.59, 19.9], [-14.41, 2.23, 20.56], [-13.62, 5.31, 20.67], [-10.96, 0.42, 21.59], [-11.99, 3.64, 22.01], [-13.09, 3.75, 24.86], [-11.35, -0.06, 24.05], [-13.29, 5.25, 22.95], [-10.63, 1.73, 24.75], [-9.89, 3.68, 25.13], [-8.7, 0.3, 26.2], [-13.95, 1.43, 26.26], [-3.01, 3.38, 36.35], [-1.09, 0.53, 36.34], [-1.52, 0.53, 33.36], [-2.59, 3.38, 33.36], [-3.12, 3.24, 30.44], [-1.07, 0.49, 30.42], [-2.02, 1.17, 27.37], [-3.39, 4.08, 27.62], [-6.04, 3.38, 36.35], [-4.12, 0.53, 36.34], [-4.55, 0.53, 33.36], [-5.62, 3.38, 33.36], [-6.14, 3.06, 30.32], [-4.06, 0.39, 30.15], [-4.55, 1.44, 25.38], [-6.32, 4.3, 27.6], [-9.08, 3.38, 36.35], [-7.16, 0.53, 36.34], [-7.59, 0.53, 33.36], [-8.66, 3.38, 33.36], [-9.2, 3.51, 30.47], [-7.08, 0.23, 30.33], [-8.1, 1.64, 27.84], [-9.55, 4.27, 27.08], [-12.11, 3.38, 36.35], [-10.19, 0.53, 36.34], [-10.62, 0.53, 33.36], [-11.69, 3.38, 33.36], [-12.19, 3.44, 30.43], [-10.22, 0.66, 30.32], [-11.93, 1.63, 26.89], [-12.54, 4.55, 27.71], [0.03, 3.38, 36.35], [-13.23, 0.53, 36.34], [-13.66, 0.53, 33.36], [-14.73, 3.38, 33.36], [-0.1, 3.31, 30.13], [-13.27, 0.63, 30.26], [-14.93, 2.84, 24.94], [-0.3, 4.38, 27.32]], "largest_force_eV_per_A": 0.067}, "notes_on_the_results": {"warnings": ["The joined cell has rearranged, moving an atom of F in CaPdF₆ by 3.5 Å and an atom of Sn in Sn by 3.6 Å, and another search could end elsewhere.", "The crystals have begun to react or mix, and the values include that. These atoms have lost at least half of their shortest bonds to their own crystal, and are bonded to the other: 9 F of CaPdF₆ (from Pd to Sn), 1 Pd of CaPdF₆ (from F to Sn) and 1 Sn of Sn (from Sn to F).", "In the joined cell, through much of the slab of Sn, some distances between neighbours have changed by about 0.5 Å beyond any strain, so it may no longer have the structure that is named."]}, "run_times": ["structure search with the learned potential PET-MAD and D3 (160 atoms): 754 s on 16 vCPUs (AMD EPYC).", "r²SCAN+rVV10 potentials and edges of a bulk crystal in our DFT code (8 atoms): 11 s on 16 vCPUs (Intel Xeon).", "HSE06 band edges of a bulk crystal in our DFT code (8 atoms): 24 s on 16 vCPUs (AMD EPYC).", "r²SCAN+rVV10 relaxation of a slab in our DFT code, 4 runs (40 to 160 atoms): 91 to 4,152 s each on 16 vCPUs (Intel Xeon).", "r²SCAN+rVV10 single point of a slab in our DFT code, 3 runs (40 to 160 atoms): 78 to 695 s each on 16 vCPUs (Intel Xeon)."]}